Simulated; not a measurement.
{"material": "Fm-3m GeTe(100) on P4/nmm PrOBr(001)", "family": "junctions of semiconductors and insulators", "design": {"substrate": "PrOBr", "film": "GeTe Fm-3m", "fit": 1}, "method": "One abrupt interface between two stoichiometric slabs in vacuum, at 0 K, with the film strained to the substrate. Indices are on the axes of each space group's standard setting. Each crystal was relaxed beforehand in r²SCAN+rVV10 in VASP. The learned potential PET-MAD ranked its faces and endings, and with D3 chose the arrangement, and but for magnetic metals and some other magnets set the film's thinning and inner displacements and each slab's far face, which DFT holds as they are. r²SCAN+rVV10 in our DFT code (PAW, 480 eV, dipole correction) relaxed up to 6 Å on each side of the interface, and the same atoms of each slab alone, for up to three pairs of endings. The values are those of the pair with the highest work of separation less the cost of its two cuts, which is the potential's less what the bare slabs gain in DFT. Band edges are those of the unstrained bulk crystals in HSE06, plus any spin–orbit shift from r²SCAN in VASP, lined up by the atoms' potentials in each slab's middle, and followed to the interface along any field there.", "check_against_measurements": {"summary": "The valence offsets were compared with published measurements on 103 pairs, whatever face was measured, and the conduction offsets on 40, many of them derived from measured gaps. They were 0.91 and 0.93 eV off (root mean square). Half of the valence offsets were within 0.38 eV, but 19 missed by over 1 eV, and the worst by 3.9 eV. Sorted afterwards, those with a face that is said to be made neutral by a partly filled plane, or with a warning of a field, did no better than predicting no change, and those with a gap of over 6 eV were about 1.2 eV off. The work and the dipole are unchecked. About a fifth of the library was added after this comparison: most of its magnets, ordered alloys and semimetals, every crystal of over 24 atoms, and those with Pr, Nd or a noble gas.", "properties": {"valence offset": {"bar": "missed, with a mean error in a change of 0.92 eV, against a bar of 0.35 and 1.76 for predicting no change", "least_change_taken_as_resolved": "0.95 eV"}, "conduction offset": {"bar": "missed, with a mean error in a change of 0.70 eV, against a bar of 0.35 and 1.42 for predicting no change", "least_change_taken_as_resolved": "0.95 eV"}}}, "known_limit": "Our DFT code often warns that a k-mesh, which is shifted off Γ, lacks the crystal's symmetry. For 107 bulk crystals with that warning, the HSE06 gaps were within 0.1 eV of VASP's. Its effect on the slabs is untested.", "warnings": ["Spin–orbit coupling may close or invert GeTe's gap, which these edges don't allow for, so they may be out by a few tenths of an eV.", "The 4f electrons of Pr are held in the core, as for a trivalent atom, by pslibrary's PAW files with an added f projector that was set by agreement with VASP.", "In real PrOBr, 4f levels can lie inside this gap, which may then be narrower by over 1 eV, with a higher valence edge, and neither code has them.", "Nothing tests how far the two crystals would react in time, or whether this interface could be grown. Other faces, endings or oxygen contents can give very different values."], "substrate": {"formula": "PrOBr", "space_group": "P4/nmm", "lattice_lengths_A": [4.102, 4.102, 7.367], "face": "(001)", "cells_in_the_ending": 1, "outer_planes_before_relaxing": "Br, Pr at 1.5 Å, O₂ at 2.7 Å", "on_the_relaxed_bare_face": "each element's outermost atom lies at a depth of 0.0 Å for Br, 1.6 Å for Pr and 2.8 Å for O", "hse06_gap_eV": 5.38, "r2scan_rvv10_gap_without_spin_orbit_coupling_eV": 4.8, "spin_orbit_coupling_included": true, "bare_ionisation_energy_eV": 7.68, "bare_electron_affinity_eV": 2.3}, "film": {"formula": "GeTe", "space_group": "Fm-3m", "lattice_lengths_A": [5.945, 5.945, 5.945], "face": "(100)", "cells_in_the_ending": 1, "outer_planes_before_relaxing": "GeTe, GeTe at 3.0 Å", "on_the_relaxed_bare_face": "each element's outermost atom lies at a depth of 0.0 Å for Te and 0.3 Å for Ge", "note": "The lattice lengths are the unstrained crystal's, and the bare levels the strained film's.", "hse06_gap_eV": 0.28, "r2scan_rvv10_gap_without_spin_orbit_coupling_eV": 0.12, "spin_orbit_coupling_included": true, "bare_ionisation_energy_eV": 4.23, "bare_electron_affinity_eV": 3.95}, "fit": "1 cell of GeTe(100) on 1 of PrOBr(001), with [01-1] along [100], in 16.8 Å² and 34 atoms; the film is strained by −2.4% and −2.4% in the plane and +0.1% along its normal", "values": {"valence_offset_eV": 3.5, "conduction_offset_eV": -1.6, "work_of_separation_J_per_m2": 0.38, "shortest_distance_across_A": 3.21, "interface_dipole_eV": 0.04, "alignment": "straddling (type I), with the lower conduction edge in GeTe and the higher valence edge in GeTe"}, "standard_errors": {}, "definitions": {"valence_offset_eV": "The film's valence edge less the substrate's.", "conduction_offset_eV": "The film's conduction edge less the substrate's.", "work_of_separation_J_per_m2": "The energy to part the interface into two relaxed slabs, with the film still strained.", "shortest_distance_across_A": "The shortest distance between an atom of the substrate and one of the film.", "interface_dipole_eV": "How far joining raises the film's levels against the substrate's, from where a common vacuum level puts them."}, "search": ["the learned potential PET-MAD, with D3's dispersion, relaxed 32 placings, and has a work of separation of 0.40 J/m² for this one", "PrOBr ends, before relaxing and in one cell of its face, in Br, Pr at 1.5 Å, O₂ at 2.7 Å", "GeTe ends, before relaxing and in one cell of its face, in GeTe, GeTe at 3.0 Å", "the potential has no spin, and was given La in place of Pr"], "other_endings": [], "bonding": "shortest distance across 3.21 Å (Ge–Br, the film's atom first); contacts within 1.17 times their covalent radii and 0.7 Å of both atoms' shortest: none", "structure": {"cell_A": [[4.102, 0.0, 0.0], [0.0, 4.102, 0.0], [0.0, 0.0, 57.6]], "symbols": "Br Pr O O Pr Br Br Pr O O Pr Br Br Pr O O Pr Br Ge Te Ge Te Ge Te Ge Te Ge Te Ge Te Ge Te Ge Te", "substrate_atoms": 18, "positions_from_the_learned_potential_A": [[2.05, 0.0, 6.73], [0.0, 2.05, 8.33], [0.01, 0.0, 9.55], [2.06, 2.05, 9.55], [2.05, 0.0, 10.77], [0.0, 2.05, 12.28], [2.05, 0.0, 14.29], [0.0, 2.05, 15.78], [0.0, 0.0, 16.97], [2.05, 2.05, 16.97], [2.05, 0.0, 18.15], [0.0, 2.05, 19.64], [2.05, 0.0, 21.66], [0.0, 2.05, 23.14], [0.0, 4.1, 24.38], [2.06, 2.05, 24.37], [2.05, 4.1, 25.57], [0.0, 2.05, 27.12], [2.07, 0.16, 50.66], [0.02, 1.99, 50.87], [0.01, 2.13, 48.01], [2.08, 4.07, 47.88], [2.07, 0.02, 44.88], [0.02, 2.08, 44.88], [0.02, 2.08, 41.91], [2.07, 0.02, 41.91], [2.07, 0.02, 38.93], [0.02, 2.08, 38.93], [0.02, 2.08, 35.96], [2.07, 0.02, 35.96], [2.05, 0.05, 32.84], [0.02, 2.02, 32.99], [4.09, 2.18, 30.2], [2.05, 4.06, 29.94]], "relaxed_positions_A": [[2.05, 0.0, 6.73], [0.0, 2.05, 8.33], [0.01, 0.0, 9.55], [2.06, 2.05, 9.55], [2.05, 0.0, 10.77], [0.0, 2.05, 12.28], [2.05, 0.0, 14.29], [0.0, 2.05, 15.78], [0.0, 0.0, 16.97], [2.05, 2.05, 16.97], [2.05, 0.0, 18.15], [0.0, 2.05, 19.64], [2.05, 0.0, 21.66], [0.0, 2.05, 23.15], [0.0, 4.1, 24.34], [2.05, 2.05, 24.34], [2.05, 4.1, 25.53], [0.0, 2.05, 27.06], [2.06, 0.14, 50.7], [0.01, 1.98, 50.91], [0.0, 2.12, 48.05], [2.07, 4.05, 47.92], [2.06, 0.01, 44.93], [0.01, 2.06, 44.93], [0.01, 2.06, 41.95], [2.06, 0.01, 41.95], [2.06, 0.01, 38.98], [0.01, 2.06, 38.98], [0.01, 2.06, 36.0], [2.06, 0.01, 36.0], [2.06, -0.01, 32.87], [0.01, 2.04, 33.04], [4.1, 2.07, 30.27], [2.05, 4.12, 29.96]], "largest_force_eV_per_A": 0.071}, "run_times": ["structure search with the learned potential PET-MAD and D3 (34 atoms): 85 s on 16 vCPUs (AMD EPYC).", "r²SCAN+rVV10 potentials and edges of a bulk crystal in our DFT code, 2 runs (2 to 6 atoms): 3 to 11 s each on 16 vCPUs (AMD EPYC).", "HSE06 band edges of a bulk crystal in our DFT code (6 atoms): 23 s on 16 vCPUs (AMD EPYC).", "HSE06 band edges of a bulk crystal in our DFT code (2 atoms): 5 s on 16 vCPUs (AMD EPYC).", "r²SCAN+rVV10 relaxation of a slab in our DFT code, 3 runs (16 to 34 atoms): 34 to 103 s each on 16 vCPUs (AMD EPYC).", "r²SCAN+rVV10 single point of a slab in our DFT code, 3 runs (16 to 34 atoms): 8 to 63 s each on 16 vCPUs (AMD EPYC)."]}